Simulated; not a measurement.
{"formula": "Ba4Ir3TaO12", "space_group": "R-3m", "property": "magnetic ground state among collinear orders", "method": {"name": "r²SCAN", "program": "dft", "known_error": "On insulators without a U in our tests, it told rightly whether a magnet has a net moment or is an antiferromagnet in 124 of 135, missed measured ordered moments by 0.4 μB on average, and gave an order to 9 of 22 that really have none. Its competing phases and elements may have used one too. Put on one zero, their energies agreed within 0.13 meV per atom in nine of ten, but about one magnetic run in fifty ended in another state."}, "notes": ["The values leave out spin–orbit coupling."], "caution": "Some of these results are doubtful; see the notes after them.", "values": {"magnetic_order": "none", "kind_of_order_is_decided_in_this_method": true, "net_moment_μB_per_formula_unit": 0.0}, "structure": {"cell": {"a": 5.784, "c": 28.613}, "sites": [["Ba", "6c", 0, 0, 0.2145], ["Ba", "6c", 0, 0, 0.3706], ["Ir", "3a", 0, 0, 0], ["Ir", "6c", 0, 0, 0.0877], ["Ta", "3b", 0, 0, 0.5], ["O", "18h", 0.1598, 0.8402, 0.9563], ["O", "18h", 0.1632, 0.8368, 0.5394]], "relaxed_in": "r²SCAN", "starting_structure": "a guess, made by putting other elements into another crystal's structure, and relaxing or resizing it with learned potentials"}, "ground_state": {"method": "r²SCAN", "program": "dft", "energy_above_hull_meV_per_atom": 0}, "notes_on_the_results": {"notes": ["No moments survive from a start with parallel spins.", "In r²SCAN, a gap as narrow as this crystal's is often half the real one, or less."]}}